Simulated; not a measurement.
{"series": "Thermal ALD from CoCl2 and SiHCl3 and then H2", "what_changes": "the film or its face", "about": "These values are gathered from the members' own records, and the series may have further members that aren't given here. A pair of members is compared in the methods that have both. The methods disagree on it if two put it in opposite orders, each by more than any stated margin, and it's otherwise too close to tell if one is within that margin. Signs are counted likewise. A percentage is null where the mean size is within the margin. Agreement between methods doesn't show that they're right.", "quantities": [{"quantity": "the lowest temperature at which the precursor by itself goes on depositing its metal, or a carbide, nitride, oxide or phosphide of it, in K", "methods_and_checks": ["Our own mean-field simulations of thermal ALD on one face of the film, every 25 °C from 50 to 650 °C, with rate constants from plane-wave DFT: rev-vdW-DF2's structures and vibrations, and each functional's single points. The model has only the film's own surface and buries free carbon only where a quantity says so, so it can miss the decomposition that ends a real window. It assumes that by-products never return, so that an uphill cycle can run, that a dose of Si or B limits itself, and that just one layer of a compound film can react in a cycle, and mixes freely. It also assumes that H and a co-reactant's own species don't crowd the precursor's, though in DFT's layers they do. Many windows rest on that, so a note gives rev-vdW-DF2's value with shared crowding where it differs. Each cycle has its own list of steps, whose choice can change a carbon-bearing precursor's growth hundreds of times, and decide whether there is any. A full layer can jam, since a step's products need their whole size in it, which can give a false lack of growth. Growth can be very sensitive to those sizes: making one residue 7% smaller cut one cycle's a hundredfold, and giving fragments that differ only in H their own sizes, in place of one, moved some onsets by over 200 K, in several functionals alike. Growth counts as the film's where it's near its composition, the precursor doesn't go on depositing with its residues, and no one foreign solid stays favoured, with over one atom a nm² of its foreign elements on the face, through all the doses (in unlimited growth, the precursor's) of the last cycle, or of most of the last ones where they swing. One usually is after some dose, so a real film may be impure. Growth doesn't count as self-limited where a longer dose of the precursor, or of a co-reactant with Al or Zn, was found to raise the deposit steeply, to several layers. All four functionals put every checked deposition from a halide, a carbonyl or RuO4 too far uphill, by about half of its enthalpy's mean size, so a lack of growth, or etching, may be false even where they agree. This model missed our pass mark against published processes (70% of each outcome right, and temperatures within 50 K, better than guessing their median and 75% in order). So did an earlier version, whose cases guided its changes. It ran at its own doses, on flat faces, and is fitted to no case, but wasn't built blind to any. Growth counted, self-limited or not, at any temperature that the paper tried, unless one foreign solid stayed favoured. The figures are rev-vdW-DF2's. Its new cases are too few for a pass. Of 6 processes that grew the metal, it grew it in 3, but all of those are just old cases with one more dose. In 6 that grew an oxide or a nitride, it grew no metal, but nothing else either. For 7 precursors, its temperatures of decomposition were a mean 219 K from the published ones (42% of the absolute temperature; +162 K with its sign), or 120 K (23%; +40 K) if their carbon can become graphite, against 85 K for guessing their median. Many of the published ones are only upper bounds, and one is disputed. On the old cases, which are no test of the changes, it grew the metal in 19 of the 24 that did (RPBE in 4, and rev-vdW-DF2 in 2 if every adsorbate crowds every other), and wrongly in 3 of the 11 that didn't. It was off by 78 K (16%; +58 K) in 18 lowest reported temperatures of growth, against 47 K for guessing, and by 267 K (50%; +255 K) in 8 of decomposition, or 126 K (24%; +37 K) with graphite, against 86 K. Temperatures outside 50 to 650 °C count as those ends, and without graphite 9 of the 15 precursors didn't decompose below 650 °C. Most of the processes that grew the metal burn the ligands of Ru, Rh or Ir, and none confirms the model's growth from a chloride, or of a silicide or an aluminide. The model also missed our pass mark on published processes for Co, Cu, Ni, Pt, W and four nitrides, with no silicide or aluminide among them. They were listed beforehand, but the model was then changed after runs on closely related cycles, and a few weren't calculated. In rev-vdW-DF2 it grew the metal in 13 of 15 that did (7 if every adsorbate crowds every other, and 4 in RPBE), though two of those were only a Cu precursor's own decomposition. The count stayed at 13 until more of nitrogen's steps were added, which made it 14, but that came after these results had been seen, so the gain is no test. It grew the metal in just 2 of 12 more that had been set aside as poorer tests. It grew a conducting nitride in 2 of 10 that did, and only from 450 °C. Of 28 that gave an oxide, another nitride or nothing, it wrongly grew the conductor in 11 (4 with that crowding), and nothing in 14. With O₂ or O₃ as the only co-reactant, all 12 processes of Co, Cu, Ni and W really gave oxides, but it gave the metal in 7. It was off by a mean 122 K (23% of the absolute temperature; +89 K with its sign) in 11 lowest reported temperatures of growth, most of all on the nitrides, against 79 K for guessing their median. In 11 temperatures of decomposition, many only bounds and none on Cu or Ni, it was off by 264 K (51%; +264 K), or 135 K (26%; +84 K) with graphite, against 66 K. Those figures count as 650 °C the 2 that didn't grow below that, and the 7 that didn't decompose (1 with graphite)."], "members": [{"member": "CoSi(100)", "note": "None up to 923 K in r²SCAN+rVV10 and RPBE. For this halide the functionals may err downhill. rev-vdW-DF2's enthalpy of 1/2 [CoCl2]2(g) → Co(s) + Cl2(g) at 25 °C is 0.99 eV, 40% under ωB97M-V's 1.66 (which uses the metal's measured sublimation), and optB88-vdW's is near it. So their growth, above all by the precursor alone, may be false or begin too cold. Any metal from the precursor by itself grows at this compound face's rates, though it would soon cover the face, so such growth may be false. The model doesn't let it, so any growth there may be false.", "rev-vdW-DF2": 623.0, "optB88-vdW": 648.0}, {"member": "CoSi₂(110)", "note": "None up to 923 K in r²SCAN+rVV10 and RPBE. For this halide the functionals may err downhill. rev-vdW-DF2's enthalpy of 1/2 [CoCl2]2(g) → Co(s) + Cl2(g) at 25 °C is 0.99 eV, 40% under ωB97M-V's 1.66 (which uses the metal's measured sublimation), and optB88-vdW's is near it. So their growth, above all by the precursor alone, may be false or begin too cold. Any metal from the precursor by itself grows at this compound face's rates, though it would soon cover the face, so such growth may be false. The model doesn't let it, so any growth there may be false.", "rev-vdW-DF2": 523.0, "optB88-vdW": 598.0}, {"member": "CoSi₂(111)", "note": "None up to 923 K in r²SCAN+rVV10 and RPBE. For this halide the functionals may err downhill. rev-vdW-DF2's enthalpy of 1/2 [CoCl2]2(g) → Co(s) + Cl2(g) at 25 °C is 0.99 eV, 40% under ωB97M-V's 1.66 (which uses the metal's measured sublimation), and optB88-vdW's is near it. So their growth, above all by the precursor alone, may be false or begin too cold. Any metal from the precursor by itself grows at this compound face's rates, though it would soon cover the face, so such growth may be false. The model doesn't let it, so any growth there may be false. Near or below the simulated amounts of Cl*, DFT's layers rebuild the face or react, so their saturation is unsure, and a real face may go on reacting.", "rev-vdW-DF2": 523.0, "optB88-vdW": 598.0}], "agreement": {"margin": 25.0, "optB88-vdW against rev-vdW-DF2": {"on_each_member's_sign": {"agree": 3, "disagree": 0}, "on_each_pair's_order": {"agree": 2, "disagree": 0, "too_close_to_tell": 1}, "mean_difference": 58.3, "mean_absolute_difference_as_percent_of_the_mean_size": 10.5, "mean_absolute_difference_in_changes_between_members_as_percent_of_their_mean_size": 50.0}}}, {"quantity": "the width of the film's window of self-limited growth up to 400 °C, in K (25 for each temperature in it)", "methods_and_checks": ["Our own mean-field simulations of thermal ALD on one face of the film, every 25 °C from 50 to 650 °C, with rate constants from plane-wave DFT: rev-vdW-DF2's structures and vibrations, and each functional's single points. The model has only the film's own surface and buries free carbon only where a quantity says so, so it can miss the decomposition that ends a real window. It assumes that by-products never return, so that an uphill cycle can run, that a dose of Si or B limits itself, and that just one layer of a compound film can react in a cycle, and mixes freely. It also assumes that H and a co-reactant's own species don't crowd the precursor's, though in DFT's layers they do. Many windows rest on that, so a note gives rev-vdW-DF2's value with shared crowding where it differs. Each cycle has its own list of steps, whose choice can change a carbon-bearing precursor's growth hundreds of times, and decide whether there is any. A full layer can jam, since a step's products need their whole size in it, which can give a false lack of growth. Growth can be very sensitive to those sizes: making one residue 7% smaller cut one cycle's a hundredfold, and giving fragments that differ only in H their own sizes, in place of one, moved some onsets by over 200 K, in several functionals alike. Growth counts as the film's where it's near its composition, the precursor doesn't go on depositing with its residues, and no one foreign solid stays favoured, with over one atom a nm² of its foreign elements on the face, through all the doses (in unlimited growth, the precursor's) of the last cycle, or of most of the last ones where they swing. One usually is after some dose, so a real film may be impure. Growth doesn't count as self-limited where a longer dose of the precursor, or of a co-reactant with Al or Zn, was found to raise the deposit steeply, to several layers. All four functionals put every checked deposition from a halide, a carbonyl or RuO4 too far uphill, by about half of its enthalpy's mean size, so a lack of growth, or etching, may be false even where they agree. This model missed our pass mark against published processes (70% of each outcome right, and temperatures within 50 K, better than guessing their median and 75% in order). So did an earlier version, whose cases guided its changes. It ran at its own doses, on flat faces, and is fitted to no case, but wasn't built blind to any. Growth counted, self-limited or not, at any temperature that the paper tried, unless one foreign solid stayed favoured. The figures are rev-vdW-DF2's. Its new cases are too few for a pass. Of 6 processes that grew the metal, it grew it in 3, but all of those are just old cases with one more dose. In 6 that grew an oxide or a nitride, it grew no metal, but nothing else either. For 7 precursors, its temperatures of decomposition were a mean 219 K from the published ones (42% of the absolute temperature; +162 K with its sign), or 120 K (23%; +40 K) if their carbon can become graphite, against 85 K for guessing their median. Many of the published ones are only upper bounds, and one is disputed. On the old cases, which are no test of the changes, it grew the metal in 19 of the 24 that did (RPBE in 4, and rev-vdW-DF2 in 2 if every adsorbate crowds every other), and wrongly in 3 of the 11 that didn't. It was off by 78 K (16%; +58 K) in 18 lowest reported temperatures of growth, against 47 K for guessing, and by 267 K (50%; +255 K) in 8 of decomposition, or 126 K (24%; +37 K) with graphite, against 86 K. Temperatures outside 50 to 650 °C count as those ends, and without graphite 9 of the 15 precursors didn't decompose below 650 °C. Most of the processes that grew the metal burn the ligands of Ru, Rh or Ir, and none confirms the model's growth from a chloride, or of a silicide or an aluminide. The model also missed our pass mark on published processes for Co, Cu, Ni, Pt, W and four nitrides, with no silicide or aluminide among them. They were listed beforehand, but the model was then changed after runs on closely related cycles, and a few weren't calculated. In rev-vdW-DF2 it grew the metal in 13 of 15 that did (7 if every adsorbate crowds every other, and 4 in RPBE), though two of those were only a Cu precursor's own decomposition. The count stayed at 13 until more of nitrogen's steps were added, which made it 14, but that came after these results had been seen, so the gain is no test. It grew the metal in just 2 of 12 more that had been set aside as poorer tests. It grew a conducting nitride in 2 of 10 that did, and only from 450 °C. Of 28 that gave an oxide, another nitride or nothing, it wrongly grew the conductor in 11 (4 with that crowding), and nothing in 14. With O₂ or O₃ as the only co-reactant, all 12 processes of Co, Cu, Ni and W really gave oxides, but it gave the metal in 7. It was off by a mean 122 K (23% of the absolute temperature; +89 K with its sign) in 11 lowest reported temperatures of growth, most of all on the nitrides, against 79 K for guessing their median. In 11 temperatures of decomposition, many only bounds and none on Cu or Ni, it was off by 264 K (51%; +264 K), or 135 K (26%; +84 K) with graphite, against 66 K. Those figures count as 650 °C the 2 that didn't grow below that, and the 7 that didn't decompose (1 with graphite)."], "members": [{"member": "CoSi(100)", "note": "With shared crowding, 75 K. For this halide the functionals may err downhill. rev-vdW-DF2's enthalpy of 1/2 [CoCl2]2(g) → Co(s) + Cl2(g) at 25 °C is 0.99 eV, 40% under ωB97M-V's 1.66 (which uses the metal's measured sublimation), and optB88-vdW's is near it. So their growth, above all by the precursor alone, may be false or begin too cold. Any metal from the precursor by itself grows at this compound face's rates, though it would soon cover the face, so such growth may be false. The model doesn't let it, so any growth there may be false. Growth counts as self-limited at 500 to 650 °C in r²SCAN+rVV10, though it's unlimited at a lower temperature. Only thresholds tell the two apart, so it may still rise in step with the dose.", "RPBE": 50.0}, {"member": "CoSi₂(110)", "note": "For this halide the functionals may err downhill. rev-vdW-DF2's enthalpy of 1/2 [CoCl2]2(g) → Co(s) + Cl2(g) at 25 °C is 0.99 eV, 40% under ωB97M-V's 1.66 (which uses the metal's measured sublimation), and optB88-vdW's is near it. So their growth, above all by the precursor alone, may be false or begin too cold. Any metal from the precursor by itself grows at this compound face's rates, though it would soon cover the face, so such growth may be false. The model doesn't let it, so any growth there may be false. At 275 °C in r²SCAN+rVV10 the cycles don't settle, but swing, and their mean is given. Such swings need the model's uniform layer, and may not be real.", "rev-vdW-DF2": 0.0, "r²SCAN+rVV10": 0.0, "optB88-vdW": 0.0, "RPBE": 0.0}, {"member": "CoSi₂(111)", "note": "For this halide the functionals may err downhill. rev-vdW-DF2's enthalpy of 1/2 [CoCl2]2(g) → Co(s) + Cl2(g) at 25 °C is 0.99 eV, 40% under ωB97M-V's 1.66 (which uses the metal's measured sublimation), and optB88-vdW's is near it. So their growth, above all by the precursor alone, may be false or begin too cold. Any metal from the precursor by itself grows at this compound face's rates, though it would soon cover the face, so such growth may be false. The model doesn't let it, so any growth there may be false. In rev-vdW-DF2 at 275 to 400 °C a dose converts or removes nearly all of the main solid in the one layer within reach, so with a deeper reach it might go on. Near or below the simulated amounts of Cl*, DFT's layers rebuild the face or react, so their saturation is unsure, and a real face may go on reacting.", "rev-vdW-DF2": 0.0, "r²SCAN+rVV10": 0.0, "optB88-vdW": 0.0, "RPBE": 0.0}]}]}